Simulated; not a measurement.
{"formula": "CaCu6Al5", "space_group": "Fddd", "property": "plasma frequency and Fermi velocity", "method": {"name": "r²SCAN", "program": "The DFT code and BoltzTraP2 26.3.1", "known_error": "In our tests on 28 metals, its plasma frequencies missed the measured ones by 13% in the median and were mostly too high, most of all in the magnets Fe and FeSn, at 1.7 and 2.6 times the measured."}, "notes": ["BoltzTraP2 interpolated the bands from 1984 irreducible k-points. The sums over the Fermi surface are at 300 K, without spin–orbit coupling. The plasma frequency is Drude's, unscreened. All electrons are taken to have one mean free path λ, which isn't calculated. Correlations that make electrons heavier are left out."], "structure": {"origin_choice": 2, "cell": {"a": 6.534, "b": 14.135, "c": 14.985}, "sites": [["Ca", "8a", 0.125, 0.125, 0.125], ["Cu", "16d", 0.5, 0.5, 0.5], ["Cu", "32h", 0.0632, 0.0383, 0.3387], ["Al", "8b", 0.125, 0.125, 0.625], ["Al", "32h", 0.0754, 0.33, 0.0387]], "relaxed_in": "r²SCAN", "starting_structure": "a guess, made by putting other elements into another crystal's structure, and relaxing or resizing it with learned potentials"}, "values": {"plasma_frequency_eV": 3.89, "rms_fermi_velocity_1e5_m_per_s": 6.23, "resistivity_times_mean_free_path_1e-16_ohm_m2": 21.8, "lowest_plasma_frequency_eV": 3.22, "highest_plasma_frequency_eV": 4.47, "resistivity_times_mean_free_path_along_best_axis_1e-16_ohm_m2": 17.1, "resistivity_times_mean_free_path_along_worst_axis_1e-16_ohm_m2": 29.1}, "ground_state": {"method": "r²SCAN", "program": "dft", "energy_above_hull_meV_per_atom": 0, "magnetic_order": "none"}, "notes_on_the_results": {"notes": ["The plasma frequency is 4.47 eV along b, 3.89 along c and 3.22 along a, with a root mean square of 3.89. On their own k-mesh, these sums have 0.22 states per eV and atom at the Fermi level.", "The resistivity times λ is 17.1 × 10⁻¹⁶ Ω m² along b, 22.4 along c and 29.1 along a, with a harmonic mean of 21.8."]}, "run_times": {"this_property": ["r²SCAN single point with band energies, 13 runs (24 atoms, 160 k-points): from 19 s (bands at 57 k-points) to 57 s (bands at 320 k-points) on 16 vCPUs, summing to 9.5 min.", "BoltzTraP2, band interpolation and Boltzmann transport, 5 runs (24 atoms, 6 bands): from 5 s (57 irreducible k-points) to 21 s (1,984 irreducible k-points) on 4 vCPUs (Intel Xeon), summing to 45 s.", "Together these used 2.6 vCPU-hours."]}}